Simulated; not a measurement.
{"formula": "BaAu5In2", "space_group": "Pnma", "property": "Bader charges", "method": {"name": "r²SCAN, with Bader's analysis of the density", "program": "our DFT code", "known_error": "In our tests on over 100 crystals, our DFT code's and VASP's mean charges of an element differed by 0.01 e in the median, and by about 0.3 e at most, in perchlorates, where our DFT code's match a calculation with all the electrons."}, "notes": ["Sites are numbered by element in the order of the structure's list, and are given only where an element's atoms differ by 0.05 e or more.", "A Bader charge is not an oxidation state: in a salt it's usually smaller, and in an alloy it also counts how the atoms share the space.", "Our own script averages the atoms' charges, and gives any maximum of the density on a bond between two like atoms of a non-metal or metalloid to those atoms.", "Electrons between the atoms, as in an electride, count as an atom's unless the density has a maximum there.", "The values leave out spin–orbit coupling."], "caution": "The crystal's structure or ground state is in some doubt; see the notes after the results.", "structure": {"cell": {"a": 9.284, "b": 7.373, "c": 10.715}, "sites": [["Ba", "4c", 0.2448, 0.25, 0.1195], ["Au", "4c", 0.1918, 0.25, 0.7365], ["Au", "8d", 0.0662, 0.5493, 0.3464], ["Au", "8d", 0.1161, 0.5582, 0.8843], ["In", "4c", 0.1273, 0.25, 0.4809], ["In", "4c", 0.4431, 0.25, 0.6063]], "relaxed_in": "r²SCAN", "starting_structure": "a guess, made by putting other elements into another crystal's structure, and relaxing or resizing it with learned potentials"}, "values": {"mean_charges_e": {"Ba": 1.42, "Au": -0.57, "In": 0.71}, "charges_of_unlike_sites_e": {"Au1": -0.52, "Au2": -0.55, "Au3": -0.6}, "mean_basin_volumes_Å3": {"Ba": 26.5, "Au": 24.1, "In": 18.1}}, "ground_state": {"method": "r²SCAN", "program": "our DFT code", "energy_above_hull_meV_per_atom": 0, "magnetic_order": "none"}, "notes_on_the_results": {"notes": ["The remaining notes are on the crystal's structure and ground state.", "Learned potentials relaxed some other structures of this formula and put them higher, and DFT didn't calculate them, so one may still be lower."]}, "run_times": {"this_property": ["Our DFT code, r²SCAN single point with Bader charges (32 atoms, 120 k-points): 93 s on 16 vCPUs (Intel Xeon)."]}}